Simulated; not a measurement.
{"material": "I4/mcm TlInTe₂(110) on Pnma CaH₂(001)", "family": "junctions of semiconductors and insulators", "design": {"substrate": "CaH2", "film": "TlInTe2", "fit": 1}, "method": "One abrupt interface between two stoichiometric slabs in vacuum, at 0 K, with the film strained to the substrate. Indices are on the axes of each space group's standard setting. Each crystal was relaxed beforehand in r²SCAN+rVV10 in VASP. The learned potential PET-MAD ranked its faces and endings, and with D3 chose the arrangement, and but for magnetic metals and some other magnets set the film's thinning and inner displacements and each slab's far face, which DFT holds as they are. r²SCAN+rVV10 in our DFT code (PAW, 480 eV, dipole correction) relaxed up to 6 Å on each side of the interface, and the same atoms of each slab alone, for up to three pairs of endings. The values are those of the pair with the highest work of separation less the cost of its two cuts, which is the potential's less what the bare slabs gain in DFT. Band edges are those of the unstrained bulk crystals in HSE06, plus any spin–orbit shift from r²SCAN in VASP, lined up by the atoms' potentials in each slab's middle, and followed to the interface along any field there.", "check_against_measurements": {"summary": "The valence offsets were compared with published measurements on 103 pairs, whatever face was measured, and the conduction offsets on 40, many of them derived from measured gaps. They were 0.91 and 0.93 eV off (root mean square). Half of the valence offsets were within 0.38 eV, but 19 missed by over 1 eV, and the worst by 3.9 eV. Sorted afterwards, those with a face that is said to be made neutral by a partly filled plane, or with a warning of a field, did no better than predicting no change, and those with a gap of over 6 eV were about 1.2 eV off. The work and the dipole are unchecked. About a fifth of the library was added after this comparison: most of its magnets, ordered alloys and semimetals, every crystal of over 24 atoms, and those with Pr, Nd or a noble gas.", "properties": {"valence offset": {"bar": "missed, with a mean error in a change of 0.92 eV, against a bar of 0.35 and 1.76 for predicting no change", "least_change_taken_as_resolved": "0.95 eV"}, "conduction offset": {"bar": "missed, with a mean error in a change of 0.70 eV, against a bar of 0.35 and 1.42 for predicting no change", "least_change_taken_as_resolved": "0.95 eV"}}}, "warnings": ["Spin–orbit coupling may close or invert TlInTe₂'s gap, which these edges don't allow for, so they may be out by a few tenths of an eV.", "Nothing tests how far the two crystals would react in time, or whether this interface could be grown. Other faces, endings or oxygen contents can give very different values."], "caution": "Some of these results are doubtful; see the notes after them.", "substrate": {"formula": "CaH2", "space_group": "Pnma", "lattice_lengths_A": [5.885, 3.543, 6.763], "face": "(001)", "cells_in_the_ending": 1, "outer_planes_before_relaxing": "H, CaH at 0.6 Å, CaH at 1.8 Å, H at 2.4 Å", "on_the_relaxed_bare_face": "each element's outermost atom lies at a depth of 0.0 Å for H and 0.5 Å for Ca", "hse06_gap_eV": 4.13, "r2scan_rvv10_gap_without_spin_orbit_coupling_eV": 3.54, "spin_orbit_coupling_included": false, "bare_ionisation_energy_eV": 5.18, "bare_electron_affinity_eV": 1.05}, "film": {"formula": "TlInTe2", "space_group": "I4/mcm", "lattice_lengths_A": [8.534, 8.534, 7.23], "face": "(110)", "cells_in_the_ending": 1, "outer_planes_before_relaxing": "Tl, Te at 0.8 Å (the cut goes through a plane of Tl₂, and leaves it partly filled, with Tl)", "on_the_relaxed_bare_face": "each element's outermost atom lies at a depth of 0.0 Å for Tl, 0.4 Å for Te and 2.6 Å for In", "note": "The lattice lengths are the unstrained crystal's, and the bare levels the strained film's.", "hse06_gap_eV": 0.91, "r2scan_rvv10_gap_without_spin_orbit_coupling_eV": 0.71, "spin_orbit_coupling_included": true, "bare_ionisation_energy_eV": 4.41, "bare_electron_affinity_eV": 3.49}, "fit": "1 cell of TlInTe₂(110) on 2 of CaH₂(001), with [1-11] along [1-10], in 41.7 Å² and 104 atoms; the film is strained by −2.0% and −2.5% in the plane and +1.7% along its normal", "values": {"valence_offset_eV": 1.24, "conduction_offset_eV": -1.98, "work_of_separation_J_per_m2": 0.46, "shortest_distance_across_A": 2.47, "interface_dipole_eV": 0.47, "alignment": "straddling (type I), with the lower conduction edge in TlInTe₂ and the higher valence edge in TlInTe₂"}, "standard_errors": {}, "definitions": {"valence_offset_eV": "The film's valence edge less the substrate's.", "conduction_offset_eV": "The film's conduction edge less the substrate's.", "work_of_separation_J_per_m2": "The energy to part the interface into two relaxed slabs, with the film still strained.", "shortest_distance_across_A": "The shortest distance between an atom of the substrate and one of the film.", "interface_dipole_eV": "How far joining raises the film's levels against the substrate's, from where a common vacuum level puts them."}, "search": ["the learned potential PET-MAD, with D3's dispersion, relaxed 32 placings, and has a work of separation of 0.52 J/m² for this one", "CaH₂ ends, before relaxing and in one cell of its face, in H, CaH at 0.6 Å, CaH at 1.8 Å, H at 2.4 Å", "TlInTe₂ ends, before relaxing and in one cell of its face, in Tl, Te at 0.8 Å (the cut goes through a plane of Tl₂, and leaves it partly filled, with Tl)"], "other_endings": [], "bonding": "shortest distance across 2.47 Å (Tl–H, the film's atom first); contacts within 1.17 times their covalent radii and 0.7 Å of both atoms' shortest: Te–Ca 4.8 per nm² at 3.33–3.42 Å", "structure": {"cell_A": [[3.543, 5.885, 0.0], [-3.543, 5.885, 0.0], [0.0, 0.0, 57.6]], "symbols": "H Ca H H Ca H H Ca H H Ca H H Ca H H Ca H H Ca H H Ca H H Ca H H Ca H H Ca H H Ca H H Ca H H Ca H H Ca H H Ca H H Ca H H Ca H H Ca H H Ca H H Ca H H Ca H H Ca H H Ca H Tl Te In In Te Te Te Tl Tl Te In In Te Te Te Tl Tl Te In In Te Te Te Tl Tl Te In In Te Te Te Tl", "substrate_atoms": 72, "positions_from_the_learned_potential_A": [[-0.89, 9.04, 6.51], [0.89, 4.4, 7.0], [-2.66, 6.64, 6.97], [2.66, 5.1, 8.13], [-0.89, 7.33, 8.24], [0.88, 3.07, 8.84], [-2.66, 6.02, 9.75], [-0.89, 10.24, 10.21], [-0.89, 7.97, 10.45], [0.89, 3.79, 11.4], [0.89, 1.53, 11.67], [2.66, 5.73, 12.1], [-0.89, 8.67, 13.11], [0.89, 4.47, 13.54], [-2.66, 6.73, 13.81], [2.66, 5.04, 14.78], [-0.89, 7.29, 15.06], [0.89, 3.1, 15.49], [-2.66, 6.04, 16.49], [-0.89, 10.24, 16.92], [-0.89, 7.98, 17.19], [0.89, 3.79, 18.17], [0.89, 1.53, 18.44], [2.66, 5.73, 18.87], [-0.89, 8.67, 19.87], [0.89, 4.47, 20.3], [-2.66, 6.72, 20.54], [2.66, 5.04, 21.5], [-0.89, 7.28, 21.78], [0.91, 3.09, 22.19], [-2.63, 6.03, 23.11], [-0.9, 10.22, 23.64], [-0.92, 7.99, 23.9], [0.91, 3.68, 24.97], [-2.69, 7.25, 25.07], [2.58, 5.97, 25.15], [-0.89, 3.16, 6.51], [0.89, 10.29, 7.0], [0.88, 6.64, 6.97], [-0.89, 5.1, 8.13], [2.66, 7.33, 8.24], [0.88, 8.96, 8.84], [0.89, 6.02, 9.75], [-0.89, 4.36, 10.21], [-0.89, 2.08, 10.45], [0.89, 9.67, 11.4], [0.89, 7.42, 11.67], [-0.89, 5.73, 12.1], [-0.89, 2.78, 13.11], [-2.66, 4.47, 13.54], [0.89, 6.73, 13.81], [-0.89, 5.04, 14.78], [2.66, 7.29, 15.06], [0.89, 8.99, 15.49], [0.89, 6.04, 16.49], [-0.89, 4.35, 16.92], [-0.89, 2.1, 17.19], [0.89, 9.67, 18.17], [0.89, 7.42, 18.44], [-0.89, 5.73, 18.87], [-0.89, 2.78, 19.87], [-2.66, 4.47, 20.3], [0.89, 6.73, 20.54], [-0.89, 5.01, 21.52], [2.66, 7.3, 21.78], [0.86, 8.95, 22.22], [0.84, 6.06, 23.1], [-0.87, 4.39, 23.72], [-0.85, 2.18, 23.87], [0.86, 9.67, 24.92], [0.92, 7.43, 25.0], [-0.81, 6.03, 25.47], [-2.59, 5.04, 51.09], [-0.78, 7.97, 50.67], [1.02, 2.16, 48.47], [0.96, 7.93, 48.46], [-0.82, 4.26, 48.41], [2.8, 5.83, 48.4], [-0.78, 7.98, 46.24], [1.0, 5.04, 45.35], [-2.54, 5.04, 45.36], [-0.78, 2.1, 44.5], [1.0, 8.0, 42.29], [0.98, 2.08, 42.29], [-0.8, 10.15, 42.28], [-0.76, 5.81, 42.29], [-0.78, 2.1, 40.07], [-2.54, 5.04, 39.21], [1.0, 5.04, 39.22], [-0.78, 7.98, 38.36], [1.0, 2.12, 36.15], [0.98, 7.97, 36.15], [-0.8, 4.27, 36.15], [2.79, 5.81, 36.15], [-0.78, 7.98, 33.94], [1.0, 5.04, 33.08], [-2.54, 5.04, 33.09], [-0.78, 2.1, 32.2], [0.98, 7.99, 30.03], [1.0, 2.09, 30.02], [-0.77, 10.16, 30.02], [-0.78, 5.82, 29.98], [-0.79, 2.24, 27.78], [1.0, 4.93, 27.23]], "relaxed_positions_A": [[-0.89, 9.04, 6.51], [0.89, 4.4, 7.0], [-2.66, 6.64, 6.97], [2.66, 5.1, 8.13], [-0.89, 7.33, 8.24], [0.88, 3.07, 8.84], [-2.66, 6.02, 9.75], [-0.89, 10.24, 10.21], [-0.89, 7.97, 10.45], [0.89, 3.79, 11.4], [0.89, 1.53, 11.67], [2.66, 5.73, 12.1], [-0.89, 8.67, 13.11], [0.89, 4.47, 13.54], [-2.66, 6.73, 13.81], [2.66, 5.04, 14.78], [-0.89, 7.29, 15.06], [0.89, 3.1, 15.49], [-2.66, 6.04, 16.49], [-0.89, 10.24, 16.92], [-0.89, 7.98, 17.19], [0.89, 3.79, 18.17], [0.89, 1.53, 18.44], [2.66, 5.73, 18.87], [-0.89, 8.67, 19.87], [0.89, 4.47, 20.3], [-2.66, 6.73, 20.56], [2.66, 5.04, 21.53], [-0.89, 7.28, 21.79], [0.9, 3.11, 22.23], [-2.62, 6.02, 23.17], [-0.9, 10.21, 23.66], [-0.93, 7.98, 23.94], [0.92, 3.64, 25.04], [-2.69, 7.2, 25.13], [2.55, 5.94, 25.21], [-0.89, 3.16, 6.51], [0.89, 10.29, 7.0], [0.88, 6.64, 6.97], [-0.89, 5.1, 8.13], [2.66, 7.33, 8.24], [0.88, 8.96, 8.84], [0.89, 6.02, 9.75], [-0.89, 4.36, 10.21], [-0.89, 2.08, 10.45], [0.89, 9.67, 11.4], [0.89, 7.42, 11.67], [-0.89, 5.73, 12.1], [-0.89, 2.78, 13.11], [-2.66, 4.47, 13.54], [0.89, 6.73, 13.81], [-0.89, 5.04, 14.78], [2.66, 7.29, 15.06], [0.89, 8.99, 15.49], [0.89, 6.04, 16.49], [-0.89, 4.35, 16.92], [-0.89, 2.1, 17.19], [0.89, 9.67, 18.17], [0.89, 7.42, 18.44], [-0.89, 5.73, 18.87], [-0.89, 2.78, 19.87], [-2.66, 4.47, 20.3], [0.89, 6.73, 20.56], [-0.89, 5.01, 21.55], [2.66, 7.29, 21.79], [0.87, 8.95, 22.28], [0.85, 6.06, 23.15], [-0.86, 4.38, 23.72], [-0.82, 2.16, 23.91], [0.87, 9.7, 24.95], [0.93, 7.46, 25.0], [-0.74, 6.0, 25.56], [-2.61, 5.04, 51.1], [-0.8, 7.97, 50.68], [1.0, 2.16, 48.48], [0.94, 7.94, 48.47], [-0.84, 4.26, 48.42], [2.78, 5.84, 48.41], [-0.8, 7.99, 46.25], [0.98, 5.05, 45.36], [-2.56, 5.05, 45.37], [-0.8, 2.11, 44.51], [0.98, 8.01, 42.3], [0.96, 2.09, 42.3], [-0.82, 10.16, 42.3], [-0.78, 5.82, 42.3], [-0.8, 2.1, 40.09], [-2.56, 5.05, 39.23], [0.98, 5.05, 39.24], [-0.8, 7.99, 38.38], [0.98, 2.12, 36.16], [0.96, 7.97, 36.16], [-0.82, 4.28, 36.16], [2.77, 5.82, 36.16], [-0.8, 7.99, 33.95], [0.98, 5.05, 33.09], [-2.56, 5.05, 33.1], [-0.8, 2.11, 32.25], [0.94, 7.98, 30.1], [0.97, 2.12, 30.07], [-0.79, 10.17, 30.06], [-0.83, 5.83, 30.01], [-0.84, 2.22, 27.86], [0.97, 4.92, 27.15]], "largest_force_eV_per_A": 0.012}, "notes_on_the_results": {"warnings": ["TlInTe₂'s bare levels, and so the dipole, are those of its partly filled plane, and may be far from a real surface's. So may the line-up, where the crystals hardly bond."]}, "run_times": ["structure search with the learned potential PET-MAD and D3 (104 atoms): 132 s on 16 vCPUs (Intel Xeon).", "r²SCAN+rVV10 potentials and edges of a bulk crystal in our DFT code, 2 runs (8 to 12 atoms): 4 to 8 s each on 16 vCPUs (AMD EPYC, Intel Xeon).", "HSE06 band edges of a bulk crystal in our DFT code, 2 runs (8 to 12 atoms): 5 to 12 s each on 16 vCPUs (AMD EPYC).", "r²SCAN+rVV10 relaxation of a slab in our DFT code, 3 runs (32 to 104 atoms): 64 to 1,163 s each on 16 vCPUs (Intel Xeon).", "r²SCAN+rVV10 single point of a slab in our DFT code, 3 runs (32 to 104 atoms): 19 to 123 s each on 16 vCPUs (AMD EPYC)."]}